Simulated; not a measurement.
{"material": "F-43m BN(100) on C2/m In₂Ge₂O₇(010)", "family": "junctions of semiconductors and insulators", "design": {"substrate": "In2Ge2O7", "film": "BN F-43m", "fit": 1}, "method": "One abrupt interface between two stoichiometric slabs in vacuum, at 0 K, with the film strained to the substrate. Indices are on the axes of each space group's standard setting. Each crystal was relaxed beforehand in r²SCAN+rVV10 in VASP. The learned potential PET-MAD ranked its faces and endings, and with D3 chose the arrangement, and but for magnetic metals and some other magnets set the film's thinning and inner displacements and each slab's far face, which DFT holds as they are. r²SCAN+rVV10 in our DFT code (PAW, 480 eV, dipole correction) relaxed up to 6 Å on each side of the interface, and the same atoms of each slab alone, for up to three pairs of endings. The values are those of the pair with the highest work of separation less the cost of its two cuts, which is the potential's less what the bare slabs gain in DFT. Band edges are those of the unstrained bulk crystals in HSE06, plus any spin–orbit shift from r²SCAN in VASP, lined up by the atoms' potentials in each slab's middle, and followed to the interface along any field there.", "check_against_measurements": {"summary": "The valence offsets were compared with published measurements on 103 pairs, whatever face was measured, and the conduction offsets on 40, many of them derived from measured gaps. They were 0.91 and 0.93 eV off (root mean square). Half of the valence offsets were within 0.38 eV, but 19 missed by over 1 eV, and the worst by 3.9 eV. Sorted afterwards, those with a face that is said to be made neutral by a partly filled plane, or with a warning of a field, did no better than predicting no change, and those with a gap of over 6 eV were about 1.2 eV off. The work and the dipole are unchecked. About a fifth of the library was added after this comparison: most of its magnets, ordered alloys and semimetals, every crystal of over 24 atoms, and those with Pr, Nd or a noble gas.", "properties": {"valence offset": {"bar": "missed, with a mean error in a change of 0.92 eV, against a bar of 0.35 and 1.76 for predicting no change", "least_change_taken_as_resolved": "0.95 eV"}, "conduction offset": {"bar": "missed, with a mean error in a change of 0.70 eV, against a bar of 0.35 and 1.42 for predicting no change", "least_change_taken_as_resolved": "0.95 eV"}}}, "known_limit": "Our DFT code often warns that a k-mesh, which is shifted off Γ, lacks the crystal's symmetry. For 107 bulk crystals with that warning, the HSE06 gaps were within 0.1 eV of VASP's. Its effect on the slabs is untested.", "warnings": ["Nothing tests how far the two crystals would react in time, or whether this interface could be grown. Other faces, endings or oxygen contents can give very different values."], "caution": "Some of these results are doubtful; see the notes after them.", "substrate": {"formula": "In2Ge2O7", "space_group": "C2/m", "lattice_lengths_A": [6.693, 8.808, 4.938], "face": "(010)", "cells_in_the_ending": 1, "outer_planes_before_relaxing": "InO₂, Ge₂O₃ at 1.7 Å", "on_the_relaxed_bare_face": "each element's outermost atom lies at a depth of 0.0 Å for O, 0.2 Å for In and 1.5 Å for Ge", "hse06_gap_eV": 3.88, "r2scan_rvv10_gap_without_spin_orbit_coupling_eV": 2.72, "spin_orbit_coupling_included": true, "bare_ionisation_energy_eV": 8.25, "bare_electron_affinity_eV": 4.37}, "film": {"formula": "BN", "space_group": "F-43m", "lattice_lengths_A": [3.611, 3.611, 3.611], "face": "(100)", "cells_in_the_ending": 2, "outer_planes_before_relaxing": "B, N₂ at 0.9 Å, B₂ at 1.8 Å, N₂ at 2.7 Å", "on_the_relaxed_bare_face": "each element's outermost atom lies at a depth of 0.0 Å for B and 0.4 Å for N", "note": "The lattice lengths are the unstrained crystal's, and the bare levels the strained film's.", "hse06_gap_eV": 5.79, "r2scan_rvv10_gap_without_spin_orbit_coupling_eV": 4.96, "spin_orbit_coupling_included": false, "bare_ionisation_energy_eV": 6.25, "bare_electron_affinity_eV": 0.45}, "fit": "10 cells of BN(100) on 2 of In₂Ge₂O₇(010), with [011] along [001], in 64.6 Å² and 270 atoms; the film is strained by +2.8% and −3.6% in the plane and +0.3% along its normal", "values": {"valence_offset_eV": 2.46, "conduction_offset_eV": 4.38, "work_of_separation_J_per_m2": 2.38, "shortest_distance_across_A": 1.39, "interface_dipole_eV": 0.46, "alignment": "staggered (type II), with the lower conduction edge in In₂Ge₂O₇ and the higher valence edge in BN"}, "standard_errors": {}, "definitions": {"valence_offset_eV": "The film's valence edge less the substrate's.", "conduction_offset_eV": "The film's conduction edge less the substrate's.", "work_of_separation_J_per_m2": "The energy to part the interface into two relaxed slabs, with the film still strained.", "shortest_distance_across_A": "The shortest distance between an atom of the substrate and one of the film.", "interface_dipole_eV": "How far joining raises the film's levels against the substrate's, from where a common vacuum level puts them."}, "search": ["the learned potential PET-MAD, with D3's dispersion, relaxed 32 placings of 2 pairs of endings, and has a work of separation of 2.99 J/m² for this one", "In₂Ge₂O₇ ends, before relaxing and in one cell of its face, in InO₂, Ge₂O₃ at 1.7 Å", "BN(100) is made neutral by a partly filled outer plane, and ends, before relaxing and in 2 cells of its face, in B, N₂ at 0.9 Å, B₂ at 1.8 Å, N₂ at 2.7 Å"], "other_endings": ["in the same DFT with BN ending in N, B₂ at 0.9 Å, N₂ at 1.8 Å, B₂ at 2.7 Å, which ranks 0.57 J/m² behind: valence offset +1.43 eV, conduction offset +3.35 eV, dipole +3.35 eV and work of separation 1.75 J/m², with a bare ionisation energy of 10.17 eV for BN and B–O nearest across (its joined cell's furthest atom, of B, moved 1.99 Å; less sure, for a field in a slab, next to no gap in the joined cell, states deep in a bare slab's gap, a rearranged joined cell and the start of a reaction or of mixing)"], "bonding": "shortest distance across 1.39 Å (B–O, the film's atom first); contacts within 1.17 times their covalent radii and 0.7 Å of both atoms' shortest: B–O 7.7 per nm² at 1.39–1.46 Å, N–In 6.2 per nm² at 2.09–2.21 Å", "structure": {"cell_A": [[4.938, 0.0, 0.0], [2.082, 13.077, 0.0], [0.0, 0.0, 50.4]], "symbols": "In O O Ge Ge O O O O O In In O O Ge Ge O O O O O In In O O Ge Ge O O O O O In In O O Ge Ge O O O O O In In O O Ge Ge O O O O O In In O O Ge Ge O O O O O In In O O Ge Ge O O O O O In In O O Ge Ge O O O O O In In O O Ge Ge O O O O O In In O O Ge Ge O O O O O In B N N B B N N B B N N B B N N B B N N B B N N B B N N B B N N B B N N B B N N B B N N B B N N B B N N B B N N B B N N B B N N B B N N B B N N B B N N B B N N B B N N B B N N B B N N B B N N B B N N B B N N B B N N B B N N B B N N B B N N B B N N B B N N B B N N B B N N B B N N B B N N B B N N B B N N B B N N B B N N B", "substrate_atoms": 110, "positions_from_the_learned_potential_A": [[4.22, 3.27, 7.5], [0.71, 1.85, 7.29], [2.79, 4.69, 7.29], [1.89, 5.06, 8.75], [1.62, 1.48, 8.76], [2.47, 0.0, 8.37], [5.45, 4.0, 9.05], [3.0, 2.54, 9.05], [2.84, 5.07, 10.24], [0.67, 1.47, 10.24], [4.22, 3.27, 10.65], [4.94, 0.0, 11.6], [4.9, 4.84, 11.88], [3.55, 1.7, 11.88], [2.55, 1.73, 13.32], [0.96, 4.81, 13.32], [1.76, 3.27, 13.32], [1.22, 0.59, 13.32], [2.29, 5.95, 13.32], [3.52, 1.7, 14.78], [4.93, 4.84, 14.78], [4.94, 0.0, 15.02], [4.22, 3.27, 16.01], [0.71, 1.57, 16.26], [2.8, 4.97, 16.26], [1.83, 5.0, 17.72], [1.68, 1.54, 17.72], [2.47, 0.0, 17.72], [5.44, 3.86, 17.72], [3.01, 2.68, 17.72], [2.8, 4.97, 19.18], [0.71, 1.57, 19.18], [4.22, 3.27, 19.42], [4.94, 0.0, 20.42], [4.93, 4.84, 20.66], [3.52, 1.7, 20.66], [2.55, 1.73, 22.12], [0.96, 4.81, 22.12], [1.76, 3.27, 22.12], [1.22, 0.59, 22.12], [2.29, 5.95, 22.12], [3.55, 1.7, 23.57], [5.01, 4.92, 23.64], [6.99, 12.97, 23.79], [4.45, 3.21, 24.64], [0.72, 1.46, 25.09], [2.97, 5.07, 25.07], [2.23, 4.31, 26.38], [1.92, 1.27, 26.32], [5.11, 6.86, 27.92], [5.45, 4.11, 26.46], [2.97, 2.7, 26.23], [2.8, 4.55, 28.02], [1.05, 1.31, 27.9], [5.07, 4.19, 28.48], [2.8, 9.81, 7.5], [4.22, 8.39, 7.29], [6.3, 11.22, 7.29], [5.4, 11.6, 8.75], [5.13, 8.02, 8.76], [1.04, 6.54, 8.37], [4.02, 10.54, 9.05], [1.57, 9.08, 9.05], [6.35, 11.6, 10.24], [4.18, 8.01, 10.24], [2.8, 9.81, 10.65], [3.51, 6.54, 11.6], [3.47, 11.38, 11.88], [2.12, 8.24, 11.88], [6.06, 8.27, 13.32], [4.47, 11.34, 13.32], [5.27, 9.81, 13.32], [4.73, 7.13, 13.32], [5.8, 12.49, 13.32], [2.09, 8.24, 14.78], [3.5, 11.38, 14.78], [3.51, 6.54, 15.02], [2.8, 9.81, 16.01], [4.22, 8.11, 16.26], [6.31, 11.5, 16.26], [5.34, 11.54, 17.72], [5.19, 8.07, 17.72], [5.98, 6.54, 17.72], [4.01, 10.4, 17.72], [1.58, 9.22, 17.72], [6.31, 11.5, 19.18], [4.22, 8.11, 19.18], [2.8, 9.81, 19.42], [3.51, 6.54, 20.42], [3.5, 11.38, 20.66], [2.09, 8.24, 20.66], [6.06, 8.27, 22.12], [4.47, 11.34, 22.12], [5.27, 9.81, 22.12], [4.73, 7.13, 22.12], [5.8, 12.49, 22.12], [2.04, 8.2, 23.65], [3.48, 11.33, 23.61], [3.51, 6.64, 23.8], [2.63, 9.8, 24.9], [3.81, 8.07, 25.56], [6.11, 11.27, 24.81], [5.23, 11.41, 26.33], [4.6, 8.38, 27.12], [3.14, 0.14, 25.99], [3.45, 11.3, 26.45], [5.79, 9.61, 26.68], [5.77, 11.91, 28.03], [3.41, 9.25, 28.09], [2.9, 11.74, 28.42], [2.68, 11.95, 43.11], [6.37, 11.95, 42.71], [3.94, 11.95, 42.71], [6.42, 10.64, 41.81], [3.96, 10.64, 41.82], [5.19, 10.65, 40.9], [3.03, 0.17, 40.9], [2.68, 11.95, 40.0], [5.15, 11.95, 40.0], [6.39, 11.95, 39.1], [3.92, 11.95, 39.1], [6.42, 10.64, 38.2], [3.96, 10.64, 38.2], [5.19, 10.64, 37.29], [3.03, 0.18, 37.29], [2.68, 11.95, 36.39], [5.15, 11.95, 36.39], [6.39, 11.95, 35.48], [3.92, 11.95, 35.48], [1.8, 0.18, 34.57], [3.96, 10.64, 34.57], [5.19, 10.64, 33.66], [3.03, 0.18, 33.66], [2.68, 11.95, 32.77], [5.16, 11.95, 32.75], [6.42, 11.94, 31.85], [3.9, 11.95, 31.87], [1.84, 0.16, 30.93], [3.99, 10.61, 30.97], [5.18, 10.7, 30.1], [3.04, 0.11, 30.05], [5.28, 11.92, 29.39], [2.99, 1.49, 43.11], [1.74, 1.49, 42.71], [4.24, 1.49, 42.71], [1.8, 0.18, 41.81], [4.27, 0.18, 41.82], [0.56, 0.19, 40.9], [0.48, 2.79, 40.9], [2.99, 1.49, 40.0], [0.52, 1.49, 40.0], [1.76, 1.49, 39.1], [4.23, 1.49, 39.1], [1.8, 0.18, 38.2], [4.26, 0.18, 38.2], [0.56, 0.18, 37.29], [0.48, 2.8, 37.29], [2.99, 1.49, 36.39], [0.52, 1.49, 36.39], [1.76, 1.49, 35.48], [4.23, 1.49, 35.48], [4.19, 2.8, 34.57], [4.26, 0.18, 34.57], [0.56, 0.18, 33.66], [0.48, 2.8, 33.66], [2.99, 1.49, 32.75], [0.52, 1.49, 32.75], [1.77, 1.49, 31.83], [4.22, 1.49, 31.82], [4.15, 2.78, 30.89], [4.27, 0.16, 30.92], [0.59, 0.21, 30.02], [0.47, 2.67, 29.95], [0.7, 1.41, 29.24], [2.84, 6.72, 43.11], [1.59, 6.72, 42.71], [4.09, 6.72, 42.71], [1.64, 5.41, 41.81], [4.11, 5.41, 41.82], [5.34, 5.42, 40.9], [5.27, 8.02, 40.9], [2.84, 6.72, 40.0], [5.31, 6.72, 40.0], [1.6, 6.72, 39.1], [4.07, 6.72, 39.1], [1.64, 5.41, 38.2], [4.11, 5.41, 38.2], [5.34, 5.41, 37.29], [5.27, 8.03, 37.29], [2.84, 6.72, 36.39], [5.31, 6.72, 36.39], [1.6, 6.72, 35.48], [4.07, 6.72, 35.48], [4.03, 8.03, 34.57], [4.11, 5.41, 34.57], [5.34, 5.41, 33.66], [5.27, 8.03, 33.66], [2.83, 6.72, 32.79], [5.3, 6.72, 32.79], [1.59, 6.73, 31.9], [4.06, 6.72, 31.9], [4.04, 8.02, 30.98], [4.08, 5.46, 31.0], [5.32, 5.58, 30.03], [5.27, 8.03, 30.12], [5.25, 6.89, 29.33], [5.38, 4.1, 43.11], [4.13, 4.1, 42.71], [1.7, 4.1, 42.71], [4.19, 2.8, 41.81], [1.72, 2.8, 41.82], [2.95, 2.8, 40.9], [2.88, 5.4, 40.9], [5.38, 4.1, 40.0], [2.91, 4.1, 40.0], [4.15, 4.1, 39.1], [1.68, 4.1, 39.1], [4.19, 2.8, 38.2], [1.72, 2.8, 38.2], [2.95, 2.8, 37.29], [2.88, 5.41, 37.29], [5.38, 4.1, 36.39], [2.91, 4.1, 36.39], [4.15, 4.1, 35.48], [1.68, 4.1, 35.48], [1.64, 5.41, 34.57], [1.72, 2.8, 34.57], [2.95, 2.8, 33.66], [2.88, 5.41, 33.66], [5.37, 4.1, 32.77], [2.91, 4.1, 32.75], [4.17, 4.09, 31.84], [1.63, 4.1, 31.85], [1.63, 5.47, 30.98], [1.73, 2.81, 30.92], [2.93, 2.93, 30.0], [2.86, 5.41, 30.18], [2.8, 4.24, 29.44], [5.23, 9.33, 43.11], [3.98, 9.33, 42.71], [1.54, 9.33, 42.71], [4.03, 8.03, 41.81], [1.56, 8.03, 41.82], [2.8, 8.04, 40.9], [2.72, 10.63, 40.9], [5.23, 9.34, 40.0], [2.76, 9.34, 40.0], [3.99, 9.33, 39.1], [1.52, 9.33, 39.1], [4.03, 8.03, 38.2], [1.56, 8.03, 38.2], [2.8, 8.03, 37.29], [2.72, 10.64, 37.29], [5.23, 9.33, 36.39], [2.76, 9.33, 36.39], [3.99, 9.33, 35.48], [1.52, 9.33, 35.48], [6.42, 10.64, 34.57], [1.56, 8.03, 34.57], [2.8, 8.03, 33.66], [2.72, 10.64, 33.66], [5.23, 9.34, 32.78], [2.77, 9.34, 32.78], [4.01, 9.33, 31.9], [1.52, 9.34, 31.89], [6.41, 10.59, 30.95], [1.56, 8.04, 30.97], [2.79, 8.01, 30.15], [2.72, 10.47, 30.07], [2.94, 9.17, 29.39]], "relaxed_positions_A": [[4.22, 3.27, 7.5], [0.71, 1.85, 7.29], [2.79, 4.69, 7.29], [1.89, 5.06, 8.75], [1.62, 1.48, 8.76], [2.47, 0.0, 8.37], [5.45, 4.0, 9.05], [3.0, 2.54, 9.05], [2.84, 5.07, 10.24], [0.67, 1.47, 10.24], [4.22, 3.27, 10.65], [4.94, 0.0, 11.6], [4.9, 4.84, 11.88], [3.55, 1.7, 11.88], [2.55, 1.73, 13.32], [0.96, 4.81, 13.32], [1.76, 3.27, 13.32], [1.22, 0.59, 13.32], [2.29, 5.95, 13.32], [3.52, 1.7, 14.78], [4.93, 4.84, 14.78], [4.94, 0.0, 15.02], [4.22, 3.27, 16.01], [0.71, 1.57, 16.26], [2.8, 4.97, 16.26], [1.83, 5.0, 17.72], [1.68, 1.54, 17.72], [2.47, 0.0, 17.72], [5.44, 3.86, 17.72], [3.01, 2.68, 17.72], [2.8, 4.97, 19.18], [0.71, 1.57, 19.18], [4.22, 3.27, 19.42], [4.94, 0.0, 20.42], [4.93, 4.84, 20.66], [3.52, 1.7, 20.66], [2.55, 1.73, 22.12], [0.96, 4.81, 22.12], [1.76, 3.27, 22.12], [1.22, 0.59, 22.12], [2.29, 5.95, 22.12], [3.57, 1.7, 23.54], [4.99, 4.91, 23.62], [6.98, 12.97, 23.82], [4.43, 3.21, 24.66], [0.72, 1.46, 25.08], [2.92, 5.08, 25.07], [2.19, 4.33, 26.39], [1.91, 1.28, 26.34], [5.15, 6.85, 27.92], [5.4, 4.11, 26.47], [2.93, 2.72, 26.21], [2.76, 4.55, 28.04], [1.01, 1.33, 27.89], [5.04, 4.17, 28.51], [2.8, 9.81, 7.5], [4.22, 8.39, 7.29], [6.3, 11.22, 7.29], [5.4, 11.6, 8.75], [5.13, 8.02, 8.76], [1.04, 6.54, 8.37], [4.02, 10.54, 9.05], [1.57, 9.08, 9.05], [6.35, 11.6, 10.24], [4.18, 8.01, 10.24], [2.8, 9.81, 10.65], [3.51, 6.54, 11.6], [3.47, 11.38, 11.88], [2.12, 8.24, 11.88], [6.06, 8.27, 13.32], [4.47, 11.34, 13.32], [5.27, 9.81, 13.32], [4.73, 7.13, 13.32], [5.8, 12.49, 13.32], [2.09, 8.24, 14.78], [3.5, 11.38, 14.78], [3.51, 6.54, 15.02], [2.8, 9.81, 16.01], [4.22, 8.11, 16.26], [6.31, 11.5, 16.26], [5.34, 11.54, 17.72], [5.19, 8.07, 17.72], [5.98, 6.54, 17.72], [4.01, 10.4, 17.72], [1.58, 9.22, 17.72], [6.31, 11.5, 19.18], [4.22, 8.11, 19.18], [2.8, 9.81, 19.42], [3.51, 6.54, 20.42], [3.5, 11.38, 20.66], [2.09, 8.24, 20.66], [6.06, 8.27, 22.12], [4.47, 11.34, 22.12], [5.27, 9.81, 22.12], [4.73, 7.13, 22.12], [5.8, 12.49, 22.12], [2.05, 8.22, 23.63], [3.46, 11.31, 23.58], [3.52, 6.65, 23.84], [2.63, 9.79, 24.94], [3.81, 8.07, 25.57], [6.11, 11.27, 24.81], [5.22, 11.42, 26.33], [4.61, 8.37, 27.14], [3.12, 0.14, 25.96], [3.45, 11.31, 26.45], [5.79, 9.61, 26.67], [5.76, 11.93, 28.03], [3.38, 9.24, 28.07], [2.88, 11.76, 28.43], [2.7, 11.94, 43.14], [6.39, 11.94, 42.73], [3.96, 11.94, 42.73], [6.44, 10.64, 41.84], [3.98, 10.64, 41.85], [5.21, 10.65, 40.92], [3.05, 0.17, 40.92], [2.7, 11.95, 40.02], [5.17, 11.95, 40.02], [6.41, 11.94, 39.12], [3.94, 11.94, 39.12], [6.45, 10.64, 38.22], [3.98, 10.64, 38.22], [5.21, 10.64, 37.31], [3.05, 0.18, 37.31], [2.7, 11.94, 36.41], [5.17, 11.94, 36.41], [6.41, 11.94, 35.5], [3.94, 11.94, 35.5], [1.82, 0.18, 34.6], [3.98, 10.64, 34.6], [5.21, 10.64, 33.69], [3.05, 0.18, 33.69], [2.7, 11.94, 32.79], [5.18, 11.94, 32.78], [6.43, 11.94, 31.87], [3.92, 11.94, 31.88], [1.86, 0.15, 30.96], [4.0, 10.61, 30.99], [5.19, 10.69, 30.08], [3.05, 0.1, 30.05], [5.29, 11.92, 29.4], [3.01, 1.48, 43.14], [1.76, 1.48, 42.73], [4.27, 1.48, 42.73], [1.82, 0.18, 41.84], [4.29, 0.18, 41.85], [0.58, 0.18, 40.92], [0.51, 2.78, 40.92], [3.01, 1.48, 40.02], [0.54, 1.48, 40.02], [1.78, 1.48, 39.12], [4.25, 1.48, 39.12], [1.82, 0.18, 38.22], [4.29, 0.18, 38.22], [0.58, 0.18, 37.31], [0.5, 2.79, 37.31], [3.01, 1.48, 36.41], [0.54, 1.48, 36.41], [1.78, 1.48, 35.5], [4.25, 1.48, 35.5], [4.21, 2.79, 34.6], [4.29, 0.18, 34.6], [0.58, 0.18, 33.69], [0.5, 2.79, 33.69], [3.01, 1.48, 32.78], [0.54, 1.49, 32.77], [1.79, 1.49, 31.85], [4.23, 1.49, 31.84], [4.18, 2.78, 30.93], [4.28, 0.16, 30.95], [0.6, 0.2, 30.03], [0.5, 2.67, 29.98], [0.73, 1.41, 29.27], [2.86, 6.71, 43.14], [1.61, 6.71, 42.73], [4.11, 6.71, 42.73], [1.66, 5.41, 41.84], [4.13, 5.41, 41.85], [5.36, 5.41, 40.92], [5.29, 8.01, 40.92], [2.86, 6.71, 40.02], [5.33, 6.71, 40.02], [1.62, 6.71, 39.12], [4.09, 6.71, 39.12], [1.66, 5.41, 38.22], [4.13, 5.41, 38.22], [5.37, 5.41, 37.31], [5.29, 8.02, 37.31], [2.86, 6.71, 36.41], [5.33, 6.71, 36.41], [1.62, 6.71, 35.5], [4.09, 6.71, 35.5], [4.05, 8.02, 34.6], [4.13, 5.41, 34.6], [5.37, 5.41, 33.69], [5.29, 8.02, 33.69], [2.86, 6.72, 32.81], [5.33, 6.72, 32.81], [1.62, 6.72, 31.92], [4.09, 6.72, 31.92], [4.06, 8.01, 30.99], [4.11, 5.46, 31.03], [5.34, 5.57, 30.04], [5.29, 8.02, 30.11], [5.28, 6.87, 29.33], [5.4, 4.1, 43.14], [4.15, 4.1, 42.73], [1.72, 4.1, 42.73], [4.21, 2.79, 41.84], [1.74, 2.79, 41.85], [2.97, 2.8, 40.92], [2.9, 5.4, 40.92], [5.4, 4.1, 40.02], [2.94, 4.1, 40.02], [4.17, 4.1, 39.12], [1.7, 4.1, 39.12], [4.21, 2.79, 38.22], [1.74, 2.79, 38.22], [2.97, 2.79, 37.31], [2.9, 5.41, 37.31], [5.4, 4.1, 36.41], [2.93, 4.1, 36.41], [4.17, 4.1, 35.5], [1.7, 4.1, 35.5], [1.66, 5.41, 34.6], [1.74, 2.79, 34.6], [2.97, 2.79, 33.69], [2.9, 5.41, 33.69], [5.41, 4.09, 32.79], [2.94, 4.1, 32.78], [4.2, 4.09, 31.87], [1.67, 4.1, 31.87], [1.65, 5.47, 31.01], [1.76, 2.8, 30.95], [2.97, 2.92, 30.0], [2.88, 5.41, 30.2], [2.8, 4.24, 29.47], [5.25, 9.33, 43.14], [4.0, 9.33, 42.73], [1.56, 9.33, 42.73], [4.05, 8.02, 41.84], [1.58, 8.02, 41.85], [2.82, 8.03, 40.92], [2.74, 10.63, 40.92], [5.25, 9.33, 40.02], [2.78, 9.33, 40.02], [4.01, 9.33, 39.12], [1.55, 9.33, 39.12], [4.05, 8.02, 38.22], [1.58, 8.02, 38.22], [2.82, 8.02, 37.31], [2.74, 10.64, 37.31], [5.25, 9.33, 36.41], [2.78, 9.33, 36.41], [4.01, 9.33, 35.5], [1.55, 9.33, 35.5], [6.45, 10.64, 34.6], [1.58, 8.02, 34.6], [2.82, 8.02, 33.69], [2.74, 10.64, 33.69], [5.25, 9.33, 32.8], [2.78, 9.33, 32.79], [4.03, 9.33, 31.9], [1.54, 9.33, 31.9], [6.44, 10.58, 30.96], [1.58, 8.03, 30.98], [2.82, 8.0, 30.14], [2.75, 10.46, 30.06], [2.95, 9.16, 29.38]], "largest_force_eV_per_A": 0.168}, "notes_on_the_results": {"warnings": ["Alone, the slab of BN carries a field, by which its bare levels were moved 0.63 eV.", "Alone, the slab of BN has states deep in its gap, as a face that isn't fully reconstructed does. Its bare levels, the dipole and the work may therefore be far from a real surface's, and so may the line-up where the crystals hardly bond.", "The joined cell has next to no gap in r²SCAN, so the offsets depend on how the states there are filled.", "The joined cell has rearranged, moving an atom of In in In₂Ge₂O₇ by 2.0 Å, and another search could end elsewhere.", "The crystals have begun to react or mix, and the values include that. These atoms have lost at least half of their shortest bonds to their own crystal, and are bonded to the other: 1 O of In₂Ge₂O₇ (from Ge to B)."]}, "run_times": ["structure search with the learned potential PET-MAD and D3 (270 atoms): 1,103 s on 16 vCPUs (AMD EPYC).", "r²SCAN+rVV10 potentials and edges of a bulk crystal in our DFT code, 2 runs (2 to 11 atoms): 5 to 6 s each on 16 vCPUs (AMD EPYC).", "HSE06 band edges of a bulk crystal in our DFT code, 2 runs (2 to 11 atoms): 6 to 14 s each on 16 vCPUs (AMD EPYC, Intel Xeon).", "r²SCAN+rVV10 relaxation of a slab in our DFT code, 5 runs (110 to 270 atoms): 142 to 1,874 s each on 16 vCPUs (AMD EPYC, Intel Xeon).", "r²SCAN+rVV10 single point of a slab in our DFT code, 5 runs (110 to 270 atoms): 39 to 253 s each on 16 vCPUs (AMD EPYC)."]}